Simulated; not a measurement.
{"material": "F-43m CdS(111)A on I4₁22 CdAs₂(100)", "family": "junctions of semiconductors and insulators", "design": {"substrate": "CdAs2", "film": "CdS F-43m", "fit": 1}, "method": "One abrupt interface between two stoichiometric slabs in vacuum, at 0 K, with the film strained to the substrate. Indices are on the axes of each space group's standard setting. Each crystal was relaxed beforehand in r²SCAN+rVV10 in VASP. The learned potential PET-MAD ranked its faces and endings, and with D3 chose the arrangement, and but for magnetic metals and some other magnets set the film's thinning and inner displacements and each slab's far face, which DFT holds as they are. r²SCAN+rVV10 in our DFT code (PAW, 480 eV, dipole correction) relaxed up to 6 Å on each side of the interface, and the same atoms of each slab alone, for up to three pairs of endings. The values are those of the pair with the highest work of separation less the cost of its two cuts, which is the potential's less what the bare slabs gain in DFT. Band edges are those of the unstrained bulk crystals in HSE06, plus any spin–orbit shift from r²SCAN in VASP, lined up by the atoms' potentials in each slab's middle, and followed to the interface along any field there.", "check_against_measurements": {"summary": "The valence offsets were compared with published measurements on 103 pairs, whatever face was measured, and the conduction offsets on 40, many of them derived from measured gaps. They were 0.91 and 0.93 eV off (root mean square). Half of the valence offsets were within 0.38 eV, but 19 missed by over 1 eV, and the worst by 3.9 eV. Sorted afterwards, those with a face that is said to be made neutral by a partly filled plane, or with a warning of a field, did no better than predicting no change, and those with a gap of over 6 eV were about 1.2 eV off. The work and the dipole are unchecked. About a fifth of the library was added after this comparison: most of its magnets, ordered alloys and semimetals, every crystal of over 24 atoms, and those with Pr, Nd or a noble gas.", "properties": {"valence offset": {"bar": "missed, with a mean error in a change of 0.92 eV, against a bar of 0.35 and 1.76 for predicting no change", "least_change_taken_as_resolved": "0.95 eV"}, "conduction offset": {"bar": "missed, with a mean error in a change of 0.70 eV, against a bar of 0.35 and 1.42 for predicting no change", "least_change_taken_as_resolved": "0.95 eV"}}}, "known_limit": "Our DFT code often warns that a k-mesh, which is shifted off Γ, lacks the crystal's symmetry. For 107 bulk crystals with that warning, the HSE06 gaps were within 0.1 eV of VASP's. Its effect on the slabs is untested.", "warnings": ["Nothing tests how far the two crystals would react in time, or whether this interface could be grown. Other faces, endings or oxygen contents can give very different values."], "caution": "Some of these results are doubtful; see the notes after them.", "substrate": {"formula": "CdAs2", "space_group": "I4_122", "lattice_lengths_A": [7.997, 7.997, 4.701], "face": "(100)", "cells_in_the_ending": 1, "outer_planes_before_relaxing": "Cd, As at 0.5 Å, As₂ at 2.0 Å (the cut goes through a plane of Cd₂, and leaves it partly filled, with Cd)", "on_the_relaxed_bare_face": "each element's outermost atom lies at a depth of 0.0 Å for Cd and 0.4 Å for As", "hse06_gap_eV": 0.91, "r2scan_rvv10_gap_without_spin_orbit_coupling_eV": 0.6, "spin_orbit_coupling_included": true, "bare_ionisation_energy_eV": 4.88, "bare_electron_affinity_eV": 3.97}, "film": {"formula": "CdS", "space_group": "F-43m", "lattice_lengths_A": [5.862, 5.862, 5.862], "face": "(111)A", "cells_in_the_ending": 4, "outer_planes_before_relaxing": "S, Cd₄ at 2.5 Å", "on_the_relaxed_bare_face": "each element's outermost atom lies at a depth of 0.0 Å for S and 1.6 Å for Cd", "note": "The lattice lengths are the unstrained crystal's, and the bare levels the strained film's.", "hse06_gap_eV": 2.11, "r2scan_rvv10_gap_without_spin_orbit_coupling_eV": 1.5, "spin_orbit_coupling_included": true, "bare_ionisation_energy_eV": 6.58, "bare_electron_affinity_eV": 4.47}, "fit": "8 cells of CdS(111)A on 3 of CdAs₂(100), with [10-1] along [010], in 112.8 Å² and 220 atoms; the film is strained by −1.8% and −3.5% in the plane and +2.5% along its normal", "values": {"valence_offset_eV": -1.26, "conduction_offset_eV": -0.06, "work_of_separation_J_per_m2": 0.7, "shortest_distance_across_A": 2.29, "interface_dipole_eV": 0.44, "alignment": "between types I and II, as the two conduction edges are nearly level"}, "standard_errors": {"work_of_separation_J_per_m2": 0.05, "valence_offset_eV": 0.11, "conduction_offset_eV": 0.11, "interface_dipole_eV": 0.48, "shortest_distance_across_A": 0.12}, "definitions": {"valence_offset_eV": "The film's valence edge less the substrate's.", "conduction_offset_eV": "The film's conduction edge less the substrate's.", "work_of_separation_J_per_m2": "The energy to part the interface into two relaxed slabs, with the film still strained.", "shortest_distance_across_A": "The shortest distance between an atom of the substrate and one of the film.", "interface_dipole_eV": "How far joining raises the film's levels against the substrate's, from where a common vacuum level puts them.", "standard_errors": "Rough allowances for tied endings, a field in a slab, charge in r²SCAN's bands or a semimetal's gap on the k-mesh. They aren't statistical, and leave out the method's own error."}, "search": ["the learned potential PET-MAD, with D3's dispersion, relaxed 32 placings of 2 pairs of endings, and has a work of separation of 0.79 J/m² for this one", "CdAs₂ ends, before relaxing and in one cell of its face, in Cd, As at 0.5 Å, As₂ at 2.0 Å (the cut goes through a plane of Cd₂, and leaves it partly filled, with Cd)", "CdS(111)A is made neutral by a partly filled outer plane, and ends, before relaxing and in 4 cells of its face, in S, Cd₄ at 2.5 Å"], "other_endings": ["in the same DFT with CdS ending in Cd₃, S₄ at 0.8 Å, which ranks 0.03 J/m² behind: valence offset −1.44 eV, conduction offset −0.24 eV, dipole −0.50 eV and work of separation 0.60 J/m², with a bare ionisation energy of 5.81 eV for CdS and S–Cd nearest across (its joined cell's furthest atom, of Cd, moved 2.98 Å; less sure, for a field in a slab, a rearranged joined cell and a rearranged bare slab)", "another pair of endings ties with the first, in this ranking or in the potential's alone, so its values could have come first"], "bonding": "shortest distance across 2.29 Å (S–As, the film's atom first); contacts within 1.17 times their covalent radii and 0.7 Å of both atoms' shortest: S–As 0.9 per nm² at 2.29 Å, S–Cd 2.7 per nm² at 2.50–2.69 Å, Cd–As 2.7 per nm² at 2.64–2.75 Å, Cd–Cd 0.9 per nm² at 2.78 Å", "structure": {"cell_A": [[0.0, 7.997, 0.0], [-14.103, 0.0, 0.0], [0.0, 0.0, 60.48]], "symbols": "Cd As As As As Cd Cd As As As As Cd Cd As As As As Cd Cd As As As As Cd Cd As As As As Cd Cd As As As As Cd Cd As As As As Cd Cd As As As As Cd Cd As As As As Cd Cd As As As As Cd Cd As As As As Cd Cd As As As As Cd Cd As As As As Cd Cd As As As As Cd Cd As As As As Cd Cd As As As As Cd Cd As As As As Cd Cd As As As As Cd S S S Cd Cd Cd Cd S S S S Cd Cd Cd Cd S S S S Cd Cd Cd Cd S S S S Cd Cd Cd Cd S S S S Cd Cd Cd Cd S S S S Cd Cd Cd Cd S S S S Cd Cd Cd Cd S S S S Cd Cd Cd Cd S S S S Cd Cd Cd Cd S S S S Cd Cd Cd Cd S S S S Cd Cd Cd Cd S S S S Cd Cd Cd Cd S S S S Cd Cd Cd Cd S S S S Cd Cd Cd Cd S", "substrate_atoms": 108, "positions_from_the_learned_potential_A": [[-4.62, 0.51, 6.56], [-7.41, 2.21, 6.65], [-8.81, 3.61, 8.09], [-6.55, 0.55, 8.26], [-5.24, 2.1, 9.66], [-7.1, 4.06, 10.08], [-8.31, 0.09, 10.34], [-5.29, 5.99, 10.7], [-6.46, 7.51, 12.2], [-8.81, 4.48, 12.2], [-7.64, 6.0, 13.71], [-4.7, 0.0, 14.2], [-5.88, 4.0, 14.2], [-7.64, 2.0, 14.68], [-8.81, 3.51, 16.2], [-6.46, 0.48, 16.2], [-5.29, 2.0, 17.71], [-7.05, 4.0, 18.2], [-8.23, 0.0, 18.2], [-5.29, 6.0, 18.68], [-6.46, 7.51, 20.2], [-8.81, 4.48, 20.2], [-7.64, 6.0, 21.71], [-4.7, 0.0, 22.19], [-5.88, 4.0, 22.19], [-7.64, 2.0, 22.68], [-8.81, 3.51, 24.19], [-6.46, 0.48, 24.19], [-5.3, 2.01, 25.69], [-7.05, 4.05, 26.22], [-8.26, 7.93, 26.24], [-5.39, 6.1, 26.81], [-6.59, 7.65, 28.28], [-8.66, 4.44, 28.4], [-7.58, 6.1, 29.84], [-5.13, 2.72, 29.62], [-14.02, 0.51, 6.56], [-2.71, 2.21, 6.65], [-4.11, 3.61, 8.09], [-1.85, 0.55, 8.26], [-0.54, 2.1, 9.66], [-2.4, 4.06, 10.08], [-3.61, 0.09, 10.34], [-0.59, 5.99, 10.7], [-1.76, 7.51, 12.2], [-4.11, 4.48, 12.2], [-2.94, 6.0, 13.71], [-0.0, 0.0, 14.2], [-1.18, 4.0, 14.2], [-2.94, 2.0, 14.68], [-4.11, 3.51, 16.2], [-1.76, 0.48, 16.2], [-0.59, 2.0, 17.71], [-2.35, 4.0, 18.2], [-3.53, 0.0, 18.2], [-0.59, 6.0, 18.68], [-1.76, 7.51, 20.2], [-4.11, 4.48, 20.2], [-2.94, 6.0, 21.71], [-0.0, 0.0, 22.19], [-1.18, 4.0, 22.19], [-2.94, 2.0, 22.68], [-4.11, 3.51, 24.19], [-1.76, 0.48, 24.19], [-0.57, 2.0, 25.69], [-2.28, 4.11, 26.07], [-3.55, 0.04, 26.29], [-0.54, 6.17, 26.43], [-1.63, 7.65, 28.04], [-3.97, 4.58, 28.07], [-2.54, 5.95, 29.51], [-0.85, 2.51, 29.54], [-9.32, 0.51, 6.56], [-12.11, 2.21, 6.65], [-13.51, 3.61, 8.09], [-11.25, 0.55, 8.26], [-9.94, 2.1, 9.66], [-11.8, 4.06, 10.08], [-13.01, 0.09, 10.34], [-10.0, 5.99, 10.7], [-11.16, 7.51, 12.2], [-13.51, 4.48, 12.2], [-12.34, 6.0, 13.71], [-9.4, 0.0, 14.2], [-10.58, 4.0, 14.2], [-12.34, 2.0, 14.68], [-13.51, 3.51, 16.2], [-11.16, 0.48, 16.2], [-9.99, 2.0, 17.71], [-11.75, 4.0, 18.2], [-12.93, 0.0, 18.2], [-9.99, 6.0, 18.68], [-11.16, 7.51, 20.2], [-13.51, 4.48, 20.2], [-12.34, 6.0, 21.71], [-9.4, 0.0, 22.19], [-10.58, 4.0, 22.19], [-12.34, 2.0, 22.68], [-13.51, 3.51, 24.19], [-11.16, 0.48, 24.19], [-9.98, 1.99, 25.69], [-11.71, 4.04, 26.14], [-12.75, 0.11, 26.41], [-9.91, 5.87, 26.83], [-11.05, 7.45, 28.34], [-13.66, 4.52, 27.92], [-12.44, 5.86, 29.52], [-10.98, 3.65, 29.46], [-3.45, 5.56, 53.92], [-7.06, 7.59, 53.9], [-3.47, 1.67, 53.92], [-9.76, 3.62, 52.84], [-5.63, 1.26, 52.85], [-9.35, 7.61, 52.87], [-5.61, 5.93, 52.85], [-9.3, 3.6, 50.36], [-5.8, 1.61, 50.36], [-9.32, 7.6, 50.32], [-5.79, 5.59, 50.36], [-8.13, 5.62, 49.41], [-4.58, 3.6, 49.41], [-8.13, 1.59, 49.42], [-4.59, 7.6, 49.41], [-8.1, 5.59, 46.89], [-4.57, 3.59, 46.89], [-8.1, 1.59, 46.89], [-4.57, 7.59, 46.89], [-6.9, 7.59, 45.95], [-3.38, 5.59, 45.95], [-6.9, 3.59, 45.95], [-3.38, 1.59, 45.95], [-6.92, 7.59, 43.42], [-3.4, 5.59, 43.42], [-6.92, 3.59, 43.42], [-3.4, 1.59, 43.42], [-5.73, 1.59, 42.48], [-9.25, 3.59, 42.48], [-5.73, 5.59, 42.48], [-9.25, 7.59, 42.48], [-5.75, 1.59, 39.95], [-9.27, 3.59, 39.95], [-5.75, 5.59, 39.95], [-9.27, 7.59, 39.95], [-4.55, 3.59, 39.01], [-8.08, 5.59, 39.01], [-4.55, 7.59, 39.01], [-8.08, 1.59, 39.01], [-4.57, 3.59, 36.48], [-8.1, 5.59, 36.48], [-4.57, 7.59, 36.48], [-8.1, 1.59, 36.48], [-3.38, 5.58, 35.54], [-6.9, 7.59, 35.52], [-3.38, 1.61, 35.62], [-6.88, 3.59, 35.55], [-3.37, 5.28, 33.04], [-6.88, 7.74, 33.0], [-3.45, 1.66, 33.16], [-6.83, 3.84, 33.03], [-9.21, 3.55, 32.7], [-5.73, 1.74, 32.05], [-9.07, 7.37, 31.72], [-5.57, 5.87, 31.85], [-3.95, 7.47, 30.32], [-10.51, 1.56, 53.92], [-0.01, 3.59, 53.9], [-10.53, 5.66, 53.92], [-2.71, 7.62, 52.84], [-12.68, 5.26, 52.85], [-2.29, 3.61, 52.87], [-12.66, 1.94, 52.85], [-2.25, 7.6, 50.36], [-12.85, 5.61, 50.36], [-2.27, 3.6, 50.32], [-12.85, 1.59, 50.36], [-1.07, 1.62, 49.41], [-11.63, 7.6, 49.41], [-1.08, 5.59, 49.42], [-11.64, 3.6, 49.41], [-1.05, 1.59, 46.89], [-11.62, 7.59, 46.89], [-1.05, 5.59, 46.89], [-11.62, 3.59, 46.89], [-13.95, 3.59, 45.95], [-10.43, 1.59, 45.95], [-13.95, 7.59, 45.95], [-10.43, 5.59, 45.95], [-13.97, 3.59, 43.42], [-10.45, 1.59, 43.42], [-13.97, 7.59, 43.42], [-10.45, 5.59, 43.42], [-12.78, 5.59, 42.48], [-2.2, 7.59, 42.48], [-12.78, 1.59, 42.48], [-2.2, 3.59, 42.48], [-12.8, 5.59, 39.95], [-2.22, 7.59, 39.95], [-12.8, 1.59, 39.95], [-2.22, 3.59, 39.95], [-11.6, 7.59, 39.01], [-1.03, 1.59, 39.01], [-11.6, 3.59, 39.01], [-1.03, 5.59, 39.01], [-11.62, 7.59, 36.48], [-1.05, 1.59, 36.48], [-11.62, 3.59, 36.48], [-1.05, 5.59, 36.48], [-10.42, 1.57, 35.52], [-13.97, 3.6, 35.54], [-10.42, 5.61, 35.55], [-13.96, 7.59, 35.55], [-10.31, 1.37, 32.92], [-13.99, 3.64, 33.02], [-10.49, 5.64, 32.99], [-14.08, 7.7, 33.02], [-2.42, 7.53, 32.42], [-12.9, 5.69, 32.15], [-2.19, 3.38, 31.76], [-12.72, 1.66, 32.15], [-12.47, 1.71, 29.68]], "relaxed_positions_A": [[-4.62, 0.51, 6.56], [-7.41, 2.21, 6.65], [-8.81, 3.61, 8.09], [-6.55, 0.55, 8.26], [-5.24, 2.1, 9.66], [-7.1, 4.06, 10.08], [-8.31, 0.09, 10.34], [-5.29, 5.99, 10.7], [-6.46, 7.51, 12.2], [-8.81, 4.48, 12.2], [-7.64, 6.0, 13.71], [-4.7, 0.0, 14.2], [-5.88, 4.0, 14.2], [-7.64, 2.0, 14.68], [-8.81, 3.51, 16.2], [-6.46, 0.48, 16.2], [-5.29, 2.0, 17.71], [-7.05, 4.0, 18.2], [-8.23, 0.0, 18.2], [-5.29, 6.0, 18.68], [-6.46, 7.51, 20.2], [-8.81, 4.48, 20.2], [-7.64, 6.0, 21.71], [-4.7, 0.0, 22.19], [-5.88, 4.0, 22.19], [-7.64, 2.0, 22.68], [-8.81, 3.51, 24.19], [-6.46, 0.48, 24.19], [-5.32, 2.03, 25.7], [-7.1, 4.04, 26.22], [-8.31, 7.92, 26.17], [-5.36, 6.0, 26.83], [-6.59, 7.69, 28.18], [-8.67, 4.47, 28.44], [-7.59, 6.2, 29.82], [-4.24, 1.5, 28.5], [-14.02, 0.51, 6.56], [-2.71, 2.21, 6.65], [-4.11, 3.61, 8.09], [-1.85, 0.55, 8.26], [-0.54, 2.1, 9.66], [-2.4, 4.06, 10.08], [-3.61, 0.09, 10.34], [-0.59, 5.99, 10.7], [-1.76, 7.51, 12.2], [-4.11, 4.48, 12.2], [-2.94, 6.0, 13.71], [0.0, 0.0, 14.2], [-1.18, 4.0, 14.2], [-2.94, 2.0, 14.68], [-4.11, 3.51, 16.2], [-1.76, 0.48, 16.2], [-0.59, 2.0, 17.71], [-2.35, 4.0, 18.2], [-3.53, 0.0, 18.2], [-0.59, 6.0, 18.68], [-1.76, 7.51, 20.2], [-4.11, 4.48, 20.2], [-2.94, 6.0, 21.71], [0.0, 0.0, 22.19], [-1.18, 4.0, 22.19], [-2.94, 2.0, 22.68], [-4.11, 3.51, 24.19], [-1.76, 0.48, 24.19], [-0.59, 2.0, 25.71], [-2.37, 4.05, 26.22], [-3.58, -0.2, 26.02], [-0.59, 6.16, 26.34], [-1.69, 7.65, 27.98], [-4.09, 4.45, 28.31], [-2.51, 5.95, 29.51], [-0.93, 2.47, 29.35], [-9.32, 0.51, 6.56], [-12.11, 2.21, 6.65], [-13.51, 3.61, 8.09], [-11.25, 0.55, 8.26], [-9.94, 2.1, 9.66], [-11.8, 4.06, 10.08], [-13.01, 0.09, 10.34], [-10.0, 5.99, 10.7], [-11.16, 7.51, 12.2], [-13.51, 4.48, 12.2], [-12.34, 6.0, 13.71], [-9.4, 0.0, 14.2], [-10.58, 4.0, 14.2], [-12.34, 2.0, 14.68], [-13.51, 3.51, 16.2], [-11.16, 0.48, 16.2], [-9.99, 2.0, 17.71], [-11.75, 4.0, 18.2], [-12.93, 0.0, 18.2], [-9.99, 6.0, 18.68], [-11.16, 7.51, 20.2], [-13.51, 4.48, 20.2], [-12.34, 6.0, 21.71], [-9.4, 0.0, 22.19], [-10.58, 4.0, 22.19], [-12.34, 2.0, 22.68], [-13.51, 3.51, 24.19], [-11.16, 0.48, 24.19], [-9.99, 1.99, 25.7], [-11.76, 4.0, 26.2], [-12.77, 0.12, 26.39], [-9.94, 5.88, 26.83], [-11.06, 7.49, 28.32], [-13.73, 4.59, 27.93], [-12.54, 6.0, 29.52], [-11.06, 3.79, 29.49], [-3.51, 5.6, 53.9], [-7.12, 7.63, 53.89], [-3.53, 1.7, 53.9], [-9.81, 3.66, 52.83], [-5.68, 1.3, 52.84], [-9.4, 7.65, 52.85], [-5.67, 5.97, 52.84], [-9.35, 3.64, 50.35], [-5.85, 1.65, 50.35], [-9.37, 7.64, 50.3], [-5.85, 5.63, 50.34], [-8.18, 5.66, 49.4], [-4.64, 3.64, 49.4], [-8.18, 1.63, 49.4], [-4.64, 7.64, 49.4], [-8.15, 5.63, 46.88], [-4.63, 3.63, 46.88], [-8.15, 1.63, 46.88], [-4.63, 7.63, 46.88], [-6.96, 7.63, 45.93], [-3.43, 5.63, 45.93], [-6.96, 3.63, 45.93], [-3.43, 1.63, 45.93], [-6.98, 7.63, 43.41], [-3.45, 5.63, 43.41], [-6.98, 3.63, 43.41], [-3.45, 1.63, 43.41], [-5.78, 1.63, 42.46], [-9.31, 3.63, 42.46], [-5.78, 5.63, 42.46], [-9.31, 7.63, 42.46], [-5.8, 1.63, 39.94], [-9.33, 3.63, 39.94], [-5.8, 5.63, 39.94], [-9.33, 7.63, 39.94], [-4.61, 3.63, 38.99], [-8.13, 5.63, 38.99], [-4.61, 7.63, 38.99], [-8.13, 1.63, 38.99], [-4.63, 3.63, 36.47], [-8.15, 5.63, 36.47], [-4.63, 7.63, 36.47], [-8.15, 1.63, 36.47], [-3.44, 5.61, 35.51], [-6.96, 7.62, 35.55], [-3.42, 1.64, 35.63], [-6.95, 3.65, 35.52], [-3.46, 5.36, 33.0], [-6.97, 7.62, 33.04], [-3.32, 1.79, 33.14], [-6.9, 3.83, 32.94], [-9.32, 3.56, 32.54], [-5.72, 1.68, 32.74], [-9.17, 7.45, 31.61], [-5.62, 5.85, 31.71], [-3.87, 7.59, 30.37], [-10.56, 1.6, 53.9], [-0.07, 3.63, 53.89], [-10.58, 5.7, 53.9], [-2.76, 7.65, 52.83], [-12.74, 5.3, 52.84], [-2.35, 3.65, 52.85], [-12.72, 1.97, 52.84], [-2.3, 7.64, 50.35], [-12.9, 5.65, 50.35], [-2.32, 3.64, 50.3], [-12.9, 1.63, 50.34], [-1.13, 1.66, 49.4], [-11.69, 7.64, 49.4], [-1.13, 5.63, 49.4], [-11.7, 3.64, 49.4], [-1.1, 1.63, 46.88], [-11.68, 7.63, 46.88], [-1.1, 5.63, 46.88], [-11.68, 3.63, 46.88], [-14.01, 3.63, 45.93], [-10.48, 1.63, 45.93], [-14.01, 7.63, 45.93], [-10.48, 5.63, 45.93], [-14.03, 3.63, 43.41], [-10.5, 1.63, 43.41], [-14.03, 7.63, 43.41], [-10.5, 5.63, 43.41], [-12.83, 5.63, 42.46], [-2.26, 7.63, 42.46], [-12.83, 1.63, 42.46], [-2.26, 3.63, 42.46], [-12.85, 5.63, 39.94], [-2.28, 7.63, 39.94], [-12.85, 1.63, 39.94], [-2.28, 3.63, 39.94], [-11.66, 7.63, 38.99], [-1.08, 1.63, 38.99], [-11.66, 3.63, 38.99], [-1.08, 5.63, 38.99], [-11.68, 7.63, 36.47], [-1.1, 1.63, 36.47], [-11.68, 3.63, 36.47], [-1.1, 5.63, 36.47], [-10.48, 1.61, 35.5], [-14.02, 3.64, 35.51], [-10.49, 5.65, 35.52], [-14.01, 7.63, 35.55], [-10.37, 1.39, 32.91], [-14.04, 3.68, 33.01], [-10.49, 5.69, 32.97], [-14.06, 7.71, 33.03], [-2.38, 7.57, 32.48], [-12.89, 5.69, 32.11], [-2.16, 3.55, 31.59], [-12.78, 1.7, 32.11], [-12.54, 1.79, 29.66]], "largest_force_eV_per_A": 0.073}, "notes_on_the_results": {"warnings": ["CdAs₂'s bare levels, and so the dipole, are those of its partly filled plane, and may be far from a real surface's. So may the line-up, where the crystals hardly bond.", "The slab of CdS carries a field, by which its levels are put 0.40 eV lower at the interface than in its middle. The values are less sure for that.", "CdS's bare levels, and so the dipole, are those of its partly filled plane, and may be far from a real surface's. So may the line-up, where the crystals hardly bond.", "The joined cell has rearranged, moving an atom of Cd in CdAs₂ by 3.4 Å and an atom of S in CdS by 2.9 Å, and another search could end elsewhere.", "Alone, the slab of CdAs₂ has rearranged, moving an atom of Cd by 3.7 Å. Its bare levels are that slab's, and the work is measured against it.", "Alone, the slab of CdS has rearranged, moving an atom of S by 2.5 Å. Its bare levels are that slab's, and the work is measured against it."]}, "run_times": ["structure search with the learned potential PET-MAD and D3 (220 atoms): 383 s on 16 vCPUs (Intel Xeon).", "r²SCAN+rVV10 potentials and edges of a bulk crystal in our DFT code, 2 runs (2 to 6 atoms): 7 to 13 s each on 16 vCPUs (AMD EPYC, Intel Xeon).", "HSE06 band edges of a bulk crystal in our DFT code, 2 runs (2 to 6 atoms): 7 to 24 s each on 16 vCPUs (AMD EPYC, Intel Xeon).", "r²SCAN+rVV10 relaxation of a slab in our DFT code, 6 runs (108 to 220 atoms): 147 to 4,046 s each on 16 vCPUs (Intel Xeon).", "r²SCAN+rVV10 single point of a slab in our DFT code, 2 runs (220 atoms): 355 to 494 s each on 60 vCPUs (Intel Xeon).", "r²SCAN+rVV10 single point of a slab in our DFT code, 3 runs (108 to 112 atoms): 227 to 459 s each on 16 vCPUs (Intel Xeon)."]}